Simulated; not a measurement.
{"formula": "GeB2S4", "space_group": "Cccm", "property": "orbital make-up of the electronic states", "method": {"name": "r²SCAN, with Löwdin's projections of the states", "program": "our DFT code", "known_error": "In our tests on 61 crystals, our DFT code and VASP agreed within 0.05 eV on a centre and 1 point on a share nine times in ten, but another choice of orbitals often changes a share by 10 to 60% of itself, and typically moves a centre by 0.1 eV, or by 0.3 for an early metal's d and 0.7 for a metal's p."}, "notes": ["Our DFT code projects the states on free atoms' orbitals, made orthogonal by Löwdin's method, and our own script averages over energy, so counts and shares are approximate.", "A shell's centre is the mean energy of the middle 80% of its filled states, over all its element's atoms, and its marks are the means around their 10% and 90% points. Its count includes its share of the bonds, so a formally empty shell has one too.", "Energies are from the valence-band top, and states are counted down to −17 eV. A shell may have gaps between its marks, so its centre is a mean and needn't be a level. Weight in a distant band can pull a mark far out, and the centre too.", "The shares of the highest filled and the lowest empty state are means over any states that are degenerate with them. Those within 0.3 eV can differ, since a flatter band nearby can outweigh that state.", "The rest of the states lies in shells that aren't named, such as most elements' outer s, or in no orbital, as between the atoms.", "The remaining notes are on the crystal's structure and ground state.", "The gap in r²SCAN is typically 20 to 30% too narrow, by our tests."], "structure": {"cell": {"a": 5.146, "b": 9.616, "c": 9.637}, "sites": [["Ge", "4a", 0, 0, 0.25], ["B", "8l", 0.0006, 0.2561, 0], ["S", "8k", 0.25, 0.25, 0.1492], ["S", "8l", 0.2399, 0.8988, 0]], "relaxed_in": "r²SCAN", "starting_structure": "a guess, made by putting other elements into a structure that a learned potential had relaxed, and scaling its cell"}, "values": {"filled_shells": {"Ge 4s": {"electrons_per_atom": 2.0, "centre_eV": -6.73, "lower_mark_eV": -8.9, "upper_mark_eV": -1.2}, "Ge 4p": {"electrons_per_atom": 1.7, "centre_eV": null, "lower_mark_eV": null, "upper_mark_eV": -1.4}, "B 2p": {"electrons_per_atom": 2.3, "centre_eV": null, "lower_mark_eV": null, "upper_mark_eV": -2.1}, "S 3p": {"electrons_per_atom": 4.3, "centre_eV": -3.29, "lower_mark_eV": -7.2, "upper_mark_eV": -0.8}}, "shares_within_0.3_eV_of_the_valence_band_top_percent": {"S 3p": 83, "Ge 4s": 11, "B 2p": 2, "Ge 4p": 1, "the rest": 2}, "shares_within_0.3_eV_of_the_conduction_band_bottom_percent": {"Ge 4p": 62, "S 3p": 10, "B 2p": 8, "the rest": 19}, "shares_of_the_highest_filled_state_percent": {"S 3p": 84, "Ge 4s": 14, "the rest": 2}, "shares_of_the_lowest_empty_state_percent": {"Ge 4p": 73, "B 2p": 6, "S 3p": 6, "the rest": 15}}, "ground_state": {"method": "r²SCAN", "program": "our DFT code", "energy_above_hull_meV_per_atom": 125, "magnetic_order": "none"}, "notes_on_the_results": {"notes": ["Part of Ge 4p lies far down, among the s bands, which pull its lower mark down to −11.0 eV, and can pull its centre too, which comes out at −3.85 eV, so neither is given as a value.", "Part of B 2p lies far down, among the s bands, which pull its lower mark down to −14.0 eV, and can pull its centre too, which comes out at −6.90 eV, so neither is given as a value."]}, "run_times": {"this_property": ["Our DFT code, r²SCAN single point with density of states (14 atoms, 108 k-points, 864-point k-mesh for the density of states): 24 s on 16 vCPUs (AMD EPYC)."]}}